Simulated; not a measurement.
{"formula": "SrAu6Si2", "space_group": "P4/mmm", "property": "orbital make-up of the electronic states", "method": {"name": "r²SCAN, with Löwdin's projections of the states", "program": "our DFT code", "known_error": "In our tests on 61 crystals, our DFT code and VASP agreed within 0.05 eV on a centre and 1 point on a share nine times in ten, but another choice of orbitals often changes a share by 10 to 60% of itself, and typically moves a centre by 0.1 eV, or by 0.3 for an early metal's d and 0.7 for a metal's p."}, "notes": ["Our DFT code projects the states on free atoms' orbitals, made orthogonal by Löwdin's method, and our own script averages over energy, so counts and shares are approximate.", "A shell's centre is the mean energy of the middle 80% of its filled states, over all its element's atoms, and its marks are the means around their 10% and 90% points. Its count includes its share of the bonds, so a formally empty shell has one too.", "Energies are from the Fermi level, and states are counted down to −12 eV, or −17 for Si 3p. A shell may have gaps between its marks, so its centre is a mean and needn't be a level. Weight in a distant band can pull a mark far out, and the centre too.", "Densities of states are of both spins, and are converged to about 5%, except beside narrow peaks and in dips. Those at the Fermi level are averaged over about 0.1 eV, so beside a steep edge they take in its tail.", "The empty d shell of Sr is projected on for the shares, and not for the counts.", "The d shell of Sr is wide enough to take in part of the neighbours' states, so its weight at the Fermi level can be too high.", "These states are calculated without spin–orbit coupling, which would split Au 5d."], "caution": "Some of these results are doubtful; see the notes after them.", "structure": {"cell": {"a": 4.502, "c": 8.397}, "sites": [["Sr", "1a", 0, 0, 0], ["Au", "1b", 0, 0, 0.5], ["Au", "1d", 0.5, 0.5, 0.5], ["Au", "4i", 0, 0.5, 0.2792], ["Si", "2h", 0.5, 0.5, 0.1467]], "relaxed_in": "r²SCAN", "starting_structure": "a guess, made by putting other elements into a known structure and scaling its cell"}, "values": {"filled_shells": {"Au 5d": {"electrons_per_atom": 9.7, "centre_eV": -4.76, "lower_mark_eV": -6.5, "upper_mark_eV": -2.9}, "Si 3p": {"electrons_per_atom": 3.3, "centre_eV": -3.98, "lower_mark_eV": -7.5, "upper_mark_eV": -0.8}}, "states_at_the_fermi_level_per_eV_per_atom": 0.26, "mean_states_per_eV_per_atom_in_ranges_from_the_fermi_level": {"−1.5 to 0 eV": 0.32, "−0.3 to 0 eV": 0.26, "0 to 0.3 eV": 0.29, "0 to 1.5 eV": 0.28}, "shares_at_the_fermi_level_percent": {"Si 3p": 25, "Au 5d": 20, "Sr 4d": 11, "the rest": 44}, "states_at_the_fermi_level_per_eV_per_atom_of_its_element": {"Sr 4d": 0.25, "Au 5d": 0.078, "Si 3p": 0.29}}, "ground_state": {"method": "r²SCAN", "program": "our DFT code", "energy_above_hull_meV_per_atom": 19, "magnetic_order": "none"}, "notes_on_the_results": {"notes": ["Within 1.5 eV of the Fermi level the density of states, per eV and atom and averaged over about 0.1 eV, is highest (0.47) at −1.45 eV. Within 1.5 eV of the Fermi level it is lowest (0.24) at the upper end of that range.", "The rest of the states lies in shells that aren't named, such as most elements' outer s, or in no orbital, as between the atoms. At the Fermi level it is so large that the named shells are a poor description. Most metals' empty p shells aren't projected on, so their neighbours' counts and shares take in part of that weight."]}, "run_times": {"this_property": ["Our DFT code, r²SCAN single point with density of states, 2 runs (9 atoms, 320 k-points, 1,800-point k-mesh for the density of states): 15 to 16 s each on 16 vCPUs (AMD EPYC).", "Of these, the runs added for the analysis of the shells (methods run: r²SCAN) used 4.0 vCPU-minutes.", "Of these, the runs added for the analysis of the Fermi level (methods run: r²SCAN) used 4.3 vCPU-minutes.", "A calculation may also rest on runs that weren't added for it."]}}